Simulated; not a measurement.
{"series": "Wet etching by F⁻ with NH₄⁺, with 3 further water molecules: Si–CH₃, with OH or OSiH₃ on the centre", "what_changes": "the number of OSiH₃ groups on the centre", "about": "These values are gathered from the members' own records, and the series may have further members that aren't given here. A pair of members is compared in the methods that have both. The methods disagree on it if two put it in opposite orders, each by more than any stated margin, and it's otherwise too close to tell if one is within that margin. Signs are counted likewise. A percentage is null where the mean size is within the margin. Agreement between methods doesn't show that they're right.", "quantities": [{"quantity": "the free-energy barrier at 25 °C, in kJ/mol, as the largest rise from the separate reactants, their complex or an intermediate", "methods_and_checks": ["Each cluster is a free molecule, whose name gives the bond that breaks after a dash, or as atoms 1 and 2 of its SMILES, and one step's rate isn't a film's etch rate. The functionals' values are def2-TZVPD single points by PySCF 2.15.1, in SMD water unless another continuum is named, on B3LYP-D4's structures, which a learned potential proposed, and with B3LYP-D4's vibrations. Any CCSD(T) is Psi4 1.11's DLPNO, with MP2's correction to the basis limit and ωB97M-V's solvation. The separate reactants are the cluster alone, and the etchant with its waters, each at 1 mol/L but for water, which is pure. Every method's barrier is along the path whose top is the lowest found by ωB97M-V, though it may start from a minimum beside that path, and every method's highest free energy is on that same path, which needn't be the lowest by the other methods. These calculations missed their check against measurements. ωB97M-V's barriers are 13 kJ/mol (17%) off on average for molecules in water, and order 49 of 53 clearly different pairs rightly, but its differences are about as far off as the measured ones are large. Against films' etch rates it's 27 kJ/mol (30%) off for Si, Ge and their compounds, and 44 (54%) too low for metals' oxides. It orders only 24 of 35 clear pairs of films rightly, and wrongly makes nitride faster than silica in dilute HF, and Ge slower than Si in H₂O₂.", "The etchant's parts start together, and the cost of bringing them together from a dilute bath is left out."], "members": [{"member": "Si(OH)₃–CH₃", "note": "Associative. Its zero leaves out the coming together of F⁻ and NH₄⁺ from a dilute bath, whose free energy is −6 kJ/mol by ωB97M-V at 1 mol/L, from three waters round each.", "ωB97M-V": 176.0, "PBE0-D3(BJ)": 171.0, "r²SCAN-D4": 159.3, "LC-ωPBE-D3(BJ)": 188.7, "CCSD(T)": 180.6, "ωB97M-V in C-PCM": 167.5}, {"member": "Si(OSiH₃)(OH)₂–CH₃", "note": "Associative. Its zero leaves out the coming together of F⁻ and NH₄⁺ from a dilute bath, whose free energy is −6 kJ/mol by ωB97M-V at 1 mol/L, from three waters round each.", "ωB97M-V": 176.4, "PBE0-D3(BJ)": 173.2, "r²SCAN-D4": 161.4, "LC-ωPBE-D3(BJ)": 190.2, "ωB97M-V in C-PCM": 168.8}, {"member": "Si(OSiH₃)₂(OH)–CH₃", "note": "Direct. Its zero leaves out the coming together of F⁻ and NH₄⁺ from a dilute bath, whose free energy is −6 kJ/mol by ωB97M-V at 1 mol/L, from three waters round each.", "ωB97M-V": 187.5, "PBE0-D3(BJ)": 189.2, "r²SCAN-D4": 174.8, "LC-ωPBE-D3(BJ)": 198.6, "ωB97M-V in C-PCM": 186.9}, {"member": "Si(OSiH₃)₃–CH₃", "note": "Direct. Its zero leaves out the coming together of F⁻ and NH₄⁺ from a dilute bath, whose free energy is −6 kJ/mol by ωB97M-V at 1 mol/L, from three waters round each.", "ωB97M-V": 192.6, "PBE0-D3(BJ)": 196.1, "r²SCAN-D4": 182.7, "LC-ωPBE-D3(BJ)": 200.7, "ωB97M-V in C-PCM": 198.5}], "agreement": {"margin": 4.0, "all methods": {"on_each_member's_sign": {"agree": 4, "disagree": 0}, "on_each_pair's_order": {"agree": 4, "disagree": 0, "too_close_to_tell": 2}}, "PBE0-D3(BJ) against ωB97M-V": {"on_each_member's_sign": {"agree": 4, "disagree": 0}, "on_each_pair's_order": {"agree": 5, "disagree": 0, "too_close_to_tell": 1}, "mean_difference": -0.75, "mean_absolute_difference_as_percent_of_the_mean_size": 1.8, "mean_absolute_difference_in_changes_between_members_as_percent_of_their_mean_size": 49.9}, "r²SCAN-D4 against ωB97M-V": {"on_each_member's_sign": {"agree": 4, "disagree": 0}, "on_each_pair's_order": {"agree": 5, "disagree": 0, "too_close_to_tell": 1}, "mean_difference": -13.6, "mean_absolute_difference_as_percent_of_the_mean_size": 7.4, "mean_absolute_difference_in_changes_between_members_as_percent_of_their_mean_size": 37.3}, "LC-ωPBE-D3(BJ) against ωB97M-V": {"on_each_member's_sign": {"agree": 4, "disagree": 0}, "on_each_pair's_order": {"agree": 4, "disagree": 0, "too_close_to_tell": 2}, "mean_difference": 11.4, "mean_absolute_difference_as_percent_of_the_mean_size": 6.2, "mean_absolute_difference_in_changes_between_members_as_percent_of_their_mean_size": 30.7}, "ωB97M-V in C-PCM against ωB97M-V": {"on_each_member's_sign": {"agree": 4, "disagree": 0}, "on_each_pair's_order": {"agree": 5, "disagree": 0, "too_close_to_tell": 1}, "mean_difference": -2.7, "mean_absolute_difference_as_percent_of_the_mean_size": 3.1, "mean_absolute_difference_in_changes_between_members_as_percent_of_their_mean_size": 82.4}}}, {"quantity": "the path's highest free energy above the separate reactants at 25 °C, in kJ/mol", "methods_and_checks": ["Each cluster is a free molecule, whose name gives the bond that breaks after a dash, or as atoms 1 and 2 of its SMILES, and one step's rate isn't a film's etch rate. The functionals' values are def2-TZVPD single points by PySCF 2.15.1, in SMD water unless another continuum is named, on B3LYP-D4's structures, which a learned potential proposed, and with B3LYP-D4's vibrations. Any CCSD(T) is Psi4 1.11's DLPNO, with MP2's correction to the basis limit and ωB97M-V's solvation. The separate reactants are the cluster alone, and the etchant with its waters, each at 1 mol/L but for water, which is pure. Every method's barrier is along the path whose top is the lowest found by ωB97M-V, though it may start from a minimum beside that path, and every method's highest free energy is on that same path, which needn't be the lowest by the other methods. These calculations missed their check against measurements. ωB97M-V's barriers are 13 kJ/mol (17%) off on average for molecules in water, and order 49 of 53 clearly different pairs rightly, but its differences are about as far off as the measured ones are large. Against films' etch rates it's 27 kJ/mol (30%) off for Si, Ge and their compounds, and 44 (54%) too low for metals' oxides. It orders only 24 of 35 clear pairs of films rightly, and wrongly makes nitride faster than silica in dilute HF, and Ge slower than Si in H₂O₂.", "The etchant's parts start together, and the cost of bringing them together from a dilute bath is left out."], "members": [{"member": "Si(OH)₃–CH₃", "ωB97M-V": 176.0, "PBE0-D3(BJ)": 171.0, "r²SCAN-D4": 159.3, "LC-ωPBE-D3(BJ)": 188.7, "CCSD(T)": 180.6, "ωB97M-V in C-PCM": 167.5}, {"member": "Si(OSiH₃)(OH)₂–CH₃", "ωB97M-V": 176.4, "PBE0-D3(BJ)": 173.2, "r²SCAN-D4": 161.4, "LC-ωPBE-D3(BJ)": 190.2, "ωB97M-V in C-PCM": 168.8}, {"member": "Si(OSiH₃)₂(OH)–CH₃", "ωB97M-V": 187.5, "PBE0-D3(BJ)": 189.2, "r²SCAN-D4": 174.8, "LC-ωPBE-D3(BJ)": 198.6, "ωB97M-V in C-PCM": 186.9}, {"member": "Si(OSiH₃)₃–CH₃", "ωB97M-V": 192.6, "PBE0-D3(BJ)": 196.1, "r²SCAN-D4": 182.7, "LC-ωPBE-D3(BJ)": 200.7, "ωB97M-V in C-PCM": 198.5}], "agreement": {"margin": 4.0, "all methods": {"on_each_member's_sign": {"agree": 4, "disagree": 0}, "on_each_pair's_order": {"agree": 4, "disagree": 0, "too_close_to_tell": 2}}, "PBE0-D3(BJ) against ωB97M-V": {"on_each_member's_sign": {"agree": 4, "disagree": 0}, "on_each_pair's_order": {"agree": 5, "disagree": 0, "too_close_to_tell": 1}, "mean_difference": -0.75, "mean_absolute_difference_as_percent_of_the_mean_size": 1.8, "mean_absolute_difference_in_changes_between_members_as_percent_of_their_mean_size": 49.9}, "r²SCAN-D4 against ωB97M-V": {"on_each_member's_sign": {"agree": 4, "disagree": 0}, "on_each_pair's_order": {"agree": 5, "disagree": 0, "too_close_to_tell": 1}, "mean_difference": -13.6, "mean_absolute_difference_as_percent_of_the_mean_size": 7.4, "mean_absolute_difference_in_changes_between_members_as_percent_of_their_mean_size": 37.3}, "LC-ωPBE-D3(BJ) against ωB97M-V": {"on_each_member's_sign": {"agree": 4, "disagree": 0}, "on_each_pair's_order": {"agree": 4, "disagree": 0, "too_close_to_tell": 2}, "mean_difference": 11.4, "mean_absolute_difference_as_percent_of_the_mean_size": 6.2, "mean_absolute_difference_in_changes_between_members_as_percent_of_their_mean_size": 30.7}, "ωB97M-V in C-PCM against ωB97M-V": {"on_each_member's_sign": {"agree": 4, "disagree": 0}, "on_each_pair's_order": {"agree": 5, "disagree": 0, "too_close_to_tell": 1}, "mean_difference": -2.7, "mean_absolute_difference_as_percent_of_the_mean_size": 3.1, "mean_absolute_difference_in_changes_between_members_as_percent_of_their_mean_size": 82.4}}}]}